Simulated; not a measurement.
{"material": "P6₃mc CdS(0001)A on P-3m1 GeSb₄Te₇(0001)", "family": "junctions of semiconductors and insulators", "design": {"substrate": "GeSb4Te7", "film": "CdS", "fit": 1}, "method": "Our DFT code. r²SCAN+rVV10 with PAW at 480 eV and a dipole correction, on two stoichiometric slabs that meet at one interface, in vacuum. A metal's slab is about 12 Å thick, and another's about 18 to 22 Å, or less in the densest crystals. The learned potential PET-MAD, with D3, thins the strained film, relaxes each slab's far face, and searches the placings of a few stored endings. It moves a magnetic metal, and some other magnets, only as a whole, and those thin as a usual metal does. For up to three pairs of endings, DFT then relaxes up to 6 Å on each side of the interface, with the rest of the film rigid, and the same atoms of each slab alone. The values are those of the pair with the highest work of separation less the cost of its two cuts, which is the potential's less what the bare slabs gain in DFT. Band edges are the unstrained bulk crystals' in HSE06, plus spin–orbit shifts from r²SCAN in VASP where an element is as heavy as Cu (in a magnet, only with Se, Br, Te or I). They are lined up by the atoms' potentials in each slab's middle, and followed to the interface along any field there. Where a metal's carriers enter r²SCAN's own bands, they are read just behind the relaxed atoms. The crystals were relaxed once beforehand in VASP's r²SCAN+rVV10, and PET-MAD ranked their faces.", "check_against_measurements": {"summary": "The valence offsets were compared with published measurements on 103 pairs, whatever face was measured, and the conduction offsets on 40, many of them derived from measured gaps. They were 0.91 and 0.93 eV off (root mean square). Half of the valence offsets were within 0.38 eV, but 19 missed by over 1 eV, and the worst by 3.9 eV. Sorted afterwards, those with a face that is said to be made neutral by a partly filled plane, or with a warning of a field, did no better than predicting no change, and those with a gap of over 6 eV were about 1.2 eV off. The work and the dipole are unchecked. About a fifth of the library was added after this comparison: most of its magnets, ordered alloys and semimetals, every crystal of over 24 atoms, and those with Pr, Nd or a noble gas.", "properties": {"valence offset": {"bar": "missed, with a mean error in a change of 0.92 eV, against a bar of 0.35 and 1.76 for predicting no change", "least_change_taken_as_resolved": "0.95 eV"}, "conduction offset": {"bar": "missed, with a mean error in a change of 0.70 eV, against a bar of 0.35 and 1.42 for predicting no change", "least_change_taken_as_resolved": "0.95 eV"}}}, "no_result": "The band edges of bulk GeSb₄Te₇ couldn't be calculated, so no DFT was run on the interface. The electrons did not reach self-consistency.", "run_times": ["structure search with the learned potential PET-MAD and D3 (104 atoms): 366 s on 16 vCPUs (AMD EPYC).", "r²SCAN+rVV10 potentials and edges of a bulk crystal in our DFT code, 2 runs (4 to 12 atoms): 5 to 17 s each on 16 vCPUs (AMD EPYC, Intel Xeon).", "HSE06 band edges of a bulk crystal in our DFT code, 2 runs (4 to 12 atoms): 23 to 36 s each on 16 vCPUs (AMD EPYC, Intel Xeon)."]}